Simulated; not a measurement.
{"formula": "BaBi2O6", "space_group": "Fddd", "property": "effective masses", "method": {"name": "r²SCAN without spin–orbit coupling or phonons, as the bare bands' conductivity masses, averaged over each edge's carriers at 300 K", "program": "The DFT code and BoltzTraP2 26.3.1", "known_error": "In our tests against HSE06 with spin–orbit coupling, r²SCAN's mean masses were 8% off for the electrons of 12 semiconductors and 13% off for the holes of nine, which were mostly too light."}, "notes": ["A carrier's mass is the harmonic mean over directions.", "The distance to the next band is the least at one k-point, among the states within 0.1 eV of the edge.", "Spin–orbit coupling on its heavy atoms can change the masses markedly.", "The remaining notes are on the crystal's structure and ground state.", "The gap in r²SCAN is typically 20 to 30% too narrow, by our tests."], "structure": {"origin_choice": 2, "cell": {"a": 7.96, "b": 8.138, "c": 19.291}, "sites": [["Ba", "8a", 0.125, 0.125, 0.125], ["Bi", "16g", 0.125, 0.125, 0.5403], ["O", "16e", 0.4572, 0.125, 0.125], ["O", "32h", 0.087, 0.3695, 0.027]], "relaxed_in": "r²SCAN", "starting_structure": "a guess, made by putting other elements into another crystal's structure, and relaxing or resizing it with learned potentials"}, "values": {"electron_mass_mₑ": 0.49, "electron_masses_by_direction_mₑ": {"along c": 0.46, "along a": 0.5, "along b": 0.51}, "electron_density_of_states_mass_mₑ": 0.47, "effective_density_of_conduction_states_at_300_K_per_cm3": 8.1e+18, "conduction_bottom_at": "Γ", "distance_to_the_next_conduction_band_eV": 1.07, "hole_mass_mₑ": 2.9, "hole_masses_by_direction_mₑ": {"along b": 2.2, "along c": 2.2, "along a": 8.0}, "hole_density_of_states_mass_mₑ": 3.2, "effective_density_of_valence_states_at_300_K_per_cm3": 1.5e+20, "valence_top_at": "Γ", "distance_to_the_next_valence_band_eV": 0.05}, "ground_state": {"method": "r²SCAN", "program": "dft", "energy_above_hull_meV_per_atom": 24, "magnetic_order": "none"}, "notes_on_the_results": {"notes": ["The remaining notes are on the crystal's structure and ground state.", "The crystal lies 24 meV per atom above another structure of this formula, one built by analogy with a form of SrBi₂O₆, in space group P-31m."]}, "run_times": {"this_property": ["r²SCAN single point with band energies, 5 runs (18 atoms, 32 k-points): from 5 s (bands at 40 k-points) to 23 s (bands at 320 k-points) on 16 vCPUs (AMD EPYC), summing to 82 s.", "r²SCAN single point with band energies (18 atoms, 32 k-points, bands at 4 k-points): 8 s on 4 vCPUs (AMD EPYC).", "BoltzTraP2, band interpolation and Boltzmann transport (18 atoms, 9 bands, 356 irreducible k-points): 16 s on 4 vCPUs (AMD EPYC).", "Together these used 23 vCPU-minutes."]}}